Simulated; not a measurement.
{"property": "segregation of a dopant, solute or vacancy to a planar fault", "host": "GaN", "host_structure": "wurtzite", "fault": "I1 stacking fault on (0 0 0 1)", "guest": "P on a site of N, neutral", "series": ["Guests on sites of N at the I1 stacking fault on (0 0 0 1) in wurtzite GaN"], "definition": "A segregation energy is that of the cell with the guest at a site, less that with it at the reference, 11.3 Å from the fault's middle. A negative one means that the fault binds the guest. The record is for this charge alone, which needn't be the stable one.", "method": "r²SCAN in our DFT code, with plane waves and PAW, in a fixed periodic cell of 216 sites, in which the faults lie 23 Å apart and the guest 11.0 Å from its images. The learned potential PET-MAD, which knows no charge, relaxed 24 starts, with the guest or its neighbours pushed off each site. r²SCAN relaxed every atom, from each ideal site, shaken and without symmetry. The plane waves faded out smoothly about a cutoff of 510 eV, with Gaussian smearing of 0.01 eV, and energies are taken to zero width. The k-mesh was 2×2×1, shifted off Γ. Our DFT code's search for lower electronic states ran on each final structure, and included magnetic ones. HSE06 and PBEsol repeated the main sites as single points on r²SCAN's structures, at 480 and 480 eV. The structures were scaled by 1.000 for PBEsol, which brings the pure host to that functional's own volume. As one of a random few per cent, r²SCAN's single points were repeated in VASP 6.6.1, at 520 eV and from our DFT code's moments. There is no spin–orbit coupling, and no vibration or temperature. Neighbours are listed out to 2.37 Å, or to 1.22 times the nearest one's distance if that is more.", "known_errors": "No segregation energy has been checked against a measurement. Wider or longer cells moved ten guests' energies by 0.003 eV (3%) on average, and at most by 0.019. A search with about three times the starts, and harder shakes, changed one of 32 cases drawn at random by over 0.01 eV: an interstitial H, by 0.08. None of those guests had a lone pair.", "segregation_energy_on_the_site_nearest_the_fault's_middle_eV": {"r2SCAN": -0.059, "HSE06": -0.071, "PBEsol": -0.048, "r2SCAN in VASP": -0.068}, "agreement": "The methods agree on the sign. They span 0.023, or 37% of their mean size.", "sites": [{"height_ang": 0.98, "segregation_energy_eV": {"r2SCAN": -0.059, "HSE06": -0.071, "PBEsol": -0.048, "r2SCAN in VASP": -0.068}, "r2SCAN": {"without_the_guest": {"stacking": "cubic", "neighbours_ang": "3 Ga at 1.947, 1 Ga at 1.955", "bader_charge_e": -1.66}, "neighbours_ang": "3 Ga at 2.200, 1 Ga at 2.208", "move_off_the_site_ang": 0.03, "bader_charge_e": -1.1, "gap_on_a_mesh_that_misses_the_band_edges_eV": 2.95}}, {"height_ang": -1.62, "segregation_energy_eV": {"r2SCAN": -0.04, "HSE06": -0.045, "PBEsol": -0.03, "r2SCAN in VASP": -0.047}, "r2SCAN": {"without_the_guest": {"stacking": "hexagonal", "neighbours_ang": "3 Ga at 1.946, 1 Ga at 1.953", "bader_charge_e": -1.66}, "neighbours_ang": "3 Ga at 2.197, 1 Ga at 2.215", "move_off_the_site_ang": 0.0, "bader_charge_e": -1.1, "gap_on_a_mesh_that_misses_the_band_edges_eV": 2.91}}, {"height_ang": 3.57, "segregation_energy_eV": {"r2SCAN": 0.004}, "r2SCAN": {"without_the_guest": {"stacking": "hexagonal", "neighbours_ang": "3 Ga at 1.946, 1 Ga at 1.953", "bader_charge_e": -1.67}, "neighbours_ang": "3 Ga at 2.199, 1 Ga at 2.208", "move_off_the_site_ang": 0.01, "bader_charge_e": -1.11, "gap_on_a_mesh_that_misses_the_band_edges_eV": 2.96}}, {"height_ang": -4.21, "segregation_energy_eV": {"r2SCAN": 0.001}, "r2SCAN": {"without_the_guest": {"stacking": "hexagonal", "neighbours_ang": "3 Ga at 1.946, 1 Ga at 1.953", "bader_charge_e": -1.67}, "neighbours_ang": "3 Ga at 2.199, 1 Ga at 2.212", "move_off_the_site_ang": 0.02, "bader_charge_e": -1.11, "gap_on_a_mesh_that_misses_the_band_edges_eV": 2.89}}, {"height_ang": -9.39, "segregation_energy_eV": {"r2SCAN": 0.0}, "r2SCAN": {"without_the_guest": {"stacking": "hexagonal", "neighbours_ang": "3 Ga at 1.946, 1 Ga at 1.953", "bader_charge_e": -1.67}, "neighbours_ang": "3 Ga at 2.199, 1 Ga at 2.212", "move_off_the_site_ang": 0.02, "bader_charge_e": -1.11, "gap_on_a_mesh_that_misses_the_band_edges_eV": 2.91}}, {"height_ang": 11.35, "role": "the reference", "stands_at_eV": 0.0, "r2SCAN": {"without_the_guest": {"stacking": "hexagonal", "neighbours_ang": "3 Ga at 1.946, 1 Ga at 1.953", "bader_charge_e": -1.67}, "neighbours_ang": "3 Ga at 2.199, 1 Ga at 2.212", "move_off_the_site_ang": 0.02, "bader_charge_e": -1.11, "gap_on_a_mesh_that_misses_the_band_edges_eV": 2.93}}], "change_in_the_fault's_energy_for_each_percent_of_those_sites_mJ_per_m2": {"about": "It's an estimate for dilute guests spread at random, with no segregation. One part sums the energies on the 4 atomic planes of N nearest the fault, and is uncertain by about 0.4, from the reference alone. The other is from the fault's own stress, as each per cent changes the lattice by +0.211%, taken as alike along all axes.", "r2SCAN": -1.3, "its_parts": {"from_the_sites": -1.7, "from_the_lattice": 0.4}}, "relaxation_volume_at_the_reference_from_the_cell's_pressure_r2SCAN_ang3": 14.4, "clean_fault_r2SCAN": {"energy_mJ_per_m2": 25.0, "expansion_along_the_normal_ang": 0.005, "volume_for_each_site_ang3": 11.38}, "perfect_crystal_r2SCAN": {"space_group": "P6_3mc (186)", "unstrained_cell_to_which_the_indices_refer": {"a_ang": 3.184, "b_ang": 3.184, "c_ang": 5.184, "alpha": 90.0, "beta": 90.0, "gamma": 120.0}, "bulk_modulus_at_fixed_shape_and_sites_GPa": 197, "unstrained_gap_eV": 2.37}, "structures_r2SCAN": {"about": "The atoms are those nearest the guest, in Å from it, with z along the fault's normal.", "cell_ang": [[9.551, -5.514, 0.0], [0.0, 11.029, 0.0], [-1.592, 0.919, 23.334]], "at_a_height_of_0.98_ang": ["P 0.000 0.000 0.000", "Ga 0.000 -2.068 0.750", "Ga 1.791 1.034 0.750", "Ga -1.791 1.034 0.751", "Ga 0.000 0.000 -2.208", "Ga 0.000 0.000 3.232", "N 1.635 -0.944 -2.643", "N -1.635 -0.944 -2.643", "N 0.000 1.888 -2.643", "N 1.633 2.822 0.029", "N 3.260 0.004 0.029", "N -1.627 -2.825 0.029", "N 1.627 -2.825 0.029", "N -3.260 0.004 0.029", "N -1.633 2.822 0.029", "N 1.632 0.942 2.686", "N 0.000 -1.885 2.686", "N -1.633 0.942 2.686"], "at_the_reference": ["P 0.000 0.000 0.000", "Ga -1.790 1.034 0.749", "Ga 0.000 -2.067 0.749", "Ga 1.790 1.034 0.749", "Ga 0.000 0.000 -2.212", "Ga 0.000 0.000 3.227", "N 0.000 -1.885 -2.659", "N 1.632 0.943 -2.659", "N 1.639 2.817 0.019", "N 3.259 0.011 0.019", "N -1.620 -2.827 0.019", "N 1.620 -2.827 0.019", "N -3.259 0.011 0.019", "N -1.638 2.817 0.019", "N -1.632 0.943 -2.659", "N -1.633 0.943 2.681", "N 1.633 0.943 2.681", "N 0.000 -1.885 2.682"]}, "run_times": ["r²SCAN relaxation of the perfect crystal, in our DFT code (4 atoms): 12 s on 8 vCPUs (AMD EPYC).", "r²SCAN relaxation of a fault, with single points of it and of the perfect crystal, in our DFT code (18 atoms): 34 s on 16 vCPUs (AMD EPYC).", "a search of a guest's sites and forms on the learned potential PET-MAD (216 atoms): 169 s on 16 vCPUs (AMD EPYC).", "r²SCAN runs of the wide cell without a guest, in our DFT code, 2 runs (216 atoms): 29 to 105 s each on 16 vCPUs (AMD EPYC, Intel Xeon).", "r²SCAN relaxation and single point of a guest at one site, in our DFT code, 6 runs (216 atoms): 306 to 1,058 s each on 16 vCPUs (AMD EPYC, Intel Xeon).", "HSE06 single points on r²SCAN's structures, in our DFT code (216 atoms): 3,308 s on 32 vCPUs (AMD EPYC 9755).", "PBEsol search for the perfect crystal's volume, in our DFT code (4 atoms): 4 s on 8 vCPUs (AMD EPYC).", "PBEsol single points on r²SCAN's structures, in our DFT code, 3 runs (216 atoms): 169 to 229 s each on 16 vCPUs (Intel Xeon 6975P-C)."]}